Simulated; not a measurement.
{"reaction": "Ru(CH3)Cp(CO)2 + HI → RuCpI(CO)2 + CH4", "what": "Protolysis in the gas: the I of HI takes the place of CH3 on Ru, and that leaves with its H.", "abbreviations": {"Cp": "cyclopentadienyl, C5H5"}, "about": "One reaction of two uncharged molecules in the gas. The first is a precursor for atomic layer or chemical vapour deposition, a fragment of one or the product of its earlier exchanges, and the other a co-reactant, etchant, by-product or radical that it may meet. Such reactions run where doses overlap, and are only analogues of those on a surface. The reaction was listed by rule, so the same pair may react faster in another way, and its molecules may never have been made. Each is taken as a monomer, though some, such as BH3 and many of Al's, dimerise. Formulas show which atoms are joined, and no multiple bonds.", "method": {"program": "PySCF 2.15.1, in Gaussian basis sets with density fitting. Elements beyond Kr have scalar-relativistic core potentials, and lighter ones no relativity.", "search": "The learned potential OrbMol-v2 searched each molecule's shapes, conformers and spins. It sought the path from random guesses with the bonds half made, and by drawing the free molecules together, and followed each saddle down on both sides. Isomers of one complex are taken to interconvert freely.", "structures": "The lowest few forms of each molecule and the lowest path's saddles were relaxed in ωB97X-D3(BJ), in def2-TZVP with def2-SVP on C and H. So were that path's intermediates, and the reactants' complex and the deepest one where the potential binds them by over 34 kJ/mol, in one whole spin. That functional also gave the harmonic vibrations (by finite differences), the dipoles, the Mayer bond orders and the Hirshfeld charges, whose free atoms are spherical, spin-restricted Hartree–Fock ones.", "energies": "Single points on those structures in def2-TZVPD, with no counterpoise correction. ωB97M-V is the main method, and each molecule has the spin that is lowest in it. Open shells are unrestricted, and so is a singlet saddle, pair's complex or molecule with a partly filled d shell, where ωB97X-D3(BJ) finds that lower. Those states were tested for stability only in that functional, from which the others start. The d⁰ molecules of Cr, Ru and Os were tested too, unless a doubt says otherwise, but are taken as open shells only where all four functionals prefer that by 8 kJ/mol or more, since exact exchange favours it. Other singlet molecules are restricted and untested. r²SCAN has no exact exchange, and usually puts barriers too low. Spin–orbit coupling is left out, but for the levels of free O, OH and halogen atoms, which are from separate first-order PBE0 runs in our DFT code.", "thermal_terms": "Ideal gases at 1 bar, of rigid rotors with unscaled harmonic vibrations, each in one conformer. The entropy of modes under about 100 cm⁻¹ is damped by Grimme's formula. All the methods share these terms.", "rates": "Transition-state theory from the free reactants over each saddle, with Eckart's tunnelling. That is in series with their meeting, as hard spheres 5 Å across, and with the products' parting, by detailed balance with such a meeting (or for a single product, with its falling apart at kT/h). They're forward rates, in the limit of high pressure, with any complex in a steady state. An error of 10 kJ/mol changes one eightfold at 300 °C. The shared entropies' error can be tenfold too, and isn't in the spread."}, "known_errors": ["Against measurements on small molecules, ωB97M-V missed three of our five marks. Its reaction enthalpies are off by 7 kJ/mol on average (8%) in 27 cases with no transition metal, which passed, and by 20 (24%) in 14 with one, which missed. Its 16 rates of abstraction are off threefold on average, which passed. Its 12 other rates are off twentyfold, and their changes between like cases by 106%, which missed. The worst are its only two of transition metals: Ti(NMe2)4 with NH3 is ten million times too slow, for no known reason, and Fe(CO)4 with H2, which changes spin, 20,000 times too fast. Its 20 activation energies are off by 7 kJ/mol (42%), which missed. In that order CCSD(T), which lacks that Ti case, is off by 6%, 16%, elevenfold, eightfold and 21%. Four more cases have no calculated rate. Nearly all the rates are of silanes and germanes, and none is of Mo, W, Ru, Rh or Ir, nor of an exchange between centres, a silylation, an addition to an oxo or a transfer of O.", "In 47 random cases with a rate, most of them small, a separate search from other random starts gave one over ten times higher in 1 (2%), by 300,000 times, and over ten times lower in 2.", "DFT refines only the potential's lowest saddle for a stage, unless that fails. "], "molecules": {"Ru(CH3)Cp(CO)2": {"spin": "singlet", "reacting_bonds": ["Ru–C 2.12 Å, order 0.94"], "charges_e": ["Ru +0.33"], "dipole_D": 3.07, "symmetry_number": 1}, "HI": {"spin": "singlet", "reacting_bonds": ["H–I 1.61 Å, order 0.99"], "dipole_D": 0.51, "symmetry_number": 1}, "RuCpI(CO)2": {"spin": "singlet", "reacting_bonds": ["Ru–I 2.65 Å, order 0.92"], "charges_e": ["Ru +0.29"], "dipole_D": 5.83, "symmetry_number": 1}, "CH4": {"spin": "singlet", "reacting_bonds": ["H–C 1.10 Å, order 1.00"], "dipole_D": 0.0, "symmetry_number": 12}}, "reaction_enthalpy_at_298_K_kJ_mol": {"ωB97M-V": -150.4, "PW6B95-D3(BJ)": -154.8, "PBE0-D3(BJ)": -149.3, "r²SCAN-D4": -141.2, "range": "13.6 kJ/mol, 9% of their mean size", "signs": "agree"}, "of_which_zero_point_kJ_mol": 8.7, "reaction_entropy_at_298_K_J_mol_K": -6.8, "ωB97M-V_reaction_free_energy_at_1_bar_kJ_mol": {"100 °C": -147.6, "200 °C": -146.2, "300 °C": -144.6, "400 °C": -142.8}, "paths": [{"whole_spin": "singlet", "tries": 200, "path": "The lowest found. A lower one may exist.", "stages": [{"imaginary_mode_cm-1": "1241i", "enthalpy_over_the_free_reactants_at_298_K_kJ_mol": {"ωB97M-V": 67.0, "PW6B95-D3(BJ)": 65.1, "PBE0-D3(BJ)": 55.8, "r²SCAN-D4": 59.4, "range": "11.2 kJ/mol, 18% of their mean size", "signs": "agree"}, "of_which_zero_point_kJ_mol": -1.0, "entropy_at_298_K_J_mol_K": -140.4, "parting": ["Ru–C 2.28 Å, order 0.67", "H–I 2.03 Å, order 0.53"], "forming": ["Ru–I 3.72 Å, order 0.08", "H–C 1.45 Å, order 0.29"], "other_bonds_between_the_two": ["Ru–H 1.99 Å, order 0.17"], "charge_on_the_first_reactants_atoms_e": 0.38, "structure_Å": "Ru 0.00 0.00 0.00; C -1.71 -0.87 -1.23; H -2.54 -1.43 -0.78; H -2.12 0.12 -1.46; H -1.41 -1.37 -2.16; C -1.23 1.13 1.47; H -2.14 1.67 1.23; C 0.10 1.67 1.47; H 0.38 2.68 1.18; C 1.00 0.64 1.87; H 2.08 0.74 1.98; C 0.22 -0.54 2.16; H 0.60 -1.51 2.47; C -1.13 -0.23 1.91; H -1.95 -0.95 1.99; C 1.35 -1.16 -0.68; O 2.21 -1.81 -1.05; C 0.23 1.15 -1.48; O 0.36 1.89 -2.33; I -0.82 -3.60 0.41; H -0.96 -1.71 -0.32"}]}], "rates": {"°C": [100, 200, 300, 400], "log10_rate_constant_cm3_per_molecule_and_s": {"ωB97M-V": [-22.7, -20.8, -19.5, -18.6], "PW6B95-D3(BJ)": [-22.4, -20.6, -19.4, -18.4], "PBE0-D3(BJ)": [-21.2, -19.6, -18.5, -17.7], "r²SCAN-D4": [-21.7, -20.0, -18.8, -18.0], "range": [1.5, 1.2, 1.0, 0.9]}, "ωB97M-V_log10_chance_per_collision": [-13.1, -11.3, -10.0, -9.1], "ωB97M-V_limited_at_300_°C_by": "a saddle", "ωB97M-V_tunnelling_factor_at_the_highest_saddle": [3.1, 1.9, 1.5, 1.4]}, "run_times": ["search over shapes, conformers and spins, with the learned potential OrbMol-v2, 4 runs (2 to 19 atoms): 7 to 166 s each on 4 vCPUs (AMD EPYC, Intel Xeon).", "ωB97X-D3(BJ) relaxations and vibrations, and single points in four functionals, in PySCF, 2 runs (16 to 19 atoms): 2,724 to 2,860 s each on 8 vCPUs (AMD EPYC).", "ωB97X-D3(BJ) relaxations and vibrations, and single points in four functionals, in PySCF, 2 runs (2 to 5 atoms): 11 to 15 s each on 4 vCPUs (AMD EPYC).", "search for a reaction's path, with the learned potential OrbMol-v2, 2 runs (21 atoms): 890 to 950 s each on 16 vCPUs (AMD EPYC).", "ωB97X-D3(BJ) saddle search and vibrations, and single points in four functionals, in PySCF (21 atoms): 1,559 s on 16 vCPUs (AMD EPYC)."]}